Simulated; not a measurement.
{"film": "amorphous In–Ga oxide (In:Ga = 2:1)", "defect": "an added N₂ molecule", "series": "N₂ molecules in amorphous In–Ga oxide (In:Ga = 2:1), from site to site", "method": "Plane-wave PAW DFT in our DFT code, at the one k-point (¼, ¼, ¼) and at the film's own fixed lattice. r²SCAN found the structures, with the middle of a smooth cutoff at 330 eV in the searches and then at 540 eV. HSE06, DD-PBE0 and HISS are single points at those structures, at 510 eV. DD-PBE0 has 1/ε∞ = 0.259 of exact exchange, by the film's calculated ε∞, and HISS is a double range-separated hybrid. An even number of electrons was relaxed without spin, and then tested for a lower magnetic state in r²SCAN, but not in the hybrids. \"HSE06, relaxed\" is no single point, but has each structure converged again in HSE06. At each charge DFT relaxed starting structures about the site. Where a first round of those gave a form of the wanted sort, with an even number of electrons, a learned potential proposed more. The lowest form of that sort was taken, which needn't be the lowest in the cell. Where hops were searched, it then settled, step by step, into any lower minimum that it reaches with its charge kept, either over less than 0.2 eV or, if that minimum is no hop away, by a way no higher than its lowest hop. The film wasn't annealed about it. Only whole, neutral N₂ was searched. The first starts lay within about 3.5 Å of the chosen O, and were followed wherever they relaxed to. No dispersion correction was added, which would lower a molecule's energy in the film. Its turning and rattling are treated as harmonic vibrations, which is crude in a wide void. A hop moves the defect by over 1.5 Å, or changes which anions are bonded to each other. It keeps its charge all the way, and in r²SCAN has a barrier back of at least 0.15 eV. Ways on which the charge leaves for a band weren't aimed at, and don't count. A hop may only cross the void that it's in, and leaving that can take several times as much, so the lowest doesn't show how mobile it is. It starts beside its cell's widest void, so the barriers to leaving that are probably higher than those between narrower places. A hop's barrier is r²SCAN's highest saddle over the start, with no zero-point energy or correction for images. Where it has several, those within 0.1 eV of that one were tested too, and some lower ones, as where its prefactor is large. Its rate adds the waiting time over any of them that lengthens the wait by a quarter or more in some method. An untested one may still be the slowest. A rate is along that one way, and counts no time in any minimum but the start. A hop's end may fall further. A single hop may be undone, so these aren't the activation energies of diffusion. Climbing-image nudged elastic bands (NEBs) ran towards the likeliest neighbouring minima. A saddle was sought at each hump, and any that converged was relaxed down both sides, until saddles, or NEBs with no hump, joined the two ends, or a few rounds had run. The lowest hops found are given, with each sort of end in turn. Rates are from harmonic transition-state theory with quantum modes and no thermal expansion, times Skodje and Truhlar's tunnelling factor for a parabolic barrier. A prefactor is one saddle's rate divided by exp(−barrier/kT), so it includes the zero-point energy, which the barrier leaves out. Every method's rate has r²SCAN's prefactor, in which any other mode within 15 cm⁻¹ of zero counts as 15. The modes are the whole cell's, at the lower cutoff. Structures and charges are r²SCAN's. A way that was still unjoined after a few rounds of NEBs was dropped, unless those put it under every joined hop, in which case more were run. In, Ga and Zn count as bonded to O, F or N within 2.65, 2.35 and 2.5 Å, and to Cl within 0.35 more. Two anions are bonded within 2.1 Å, or 2.3 with Cl. A metal's count of O leaves out an added O₂. Its bond to O is broken or made if it passes that length by 0.15 Å on both sides.", "film's_making": "The film is modelled by 8 cubic, periodic and stoichiometric cells of 180 atoms, with no surface and no hydrogen of their own. A learned potential cooled each from a melt, at 10 K/ps from 1,900 to 700 K, at no pressure. r²SCAN relaxed the cells to zero pressure, though a cube keeps a shear stress of about 1 GPa, and aged them: it put a vacancy (neutral, and +2) or a proton at each O, or a hydride beside each metal atom, relaxed, undid that and relaxed again, and kept any form that was over 0.04 eV lower with no O–O or metal–metal bond. A wider search can still find lower ones. A sputtered or ALD film isn't made so, and its structure may differ.", "known_errors": "At 14 sites of seven such defects in two compositions, r²SCAN's search was repeated with about twice the starts and paths. Two, of F and Cl in an O's place, found lower starts and hadn't ended. Of the others' 14 lowest barriers, eight stayed within 0.05 eV, and six fell, by 3 to 23%, so a lower hop is often missed. Converged again in cells four times as large, in r²SCAN at the lower cutoff, 13 barriers moved by 0.06 eV (root mean square; 4% of their mean), and one of them by about 20%. Another, which moves 26 atoms, didn't converge there. At the same structures, 94 r²SCAN barriers, none of them O₂'s, differed in VASP by 0.05 eV (root mean square; 4% of their mean), and the oxide ion's by 9%. Against the RPA at the same structures, 131 barriers of F, Cl, N₂ and the oxide ion differed by 8% in r²SCAN, 4% in HSE06, 5% in DD-PBE0 and 14% in HISS (root mean squares, over their mean of 1.3 eV). These defects' prefactors weren't tested, and nor was the harmonic approximation.", "lab_check": "We know of no measured barrier or rate that is surely this defect's, so these values are unchecked.", "cell": {"atoms": "In48 Ga24 O108", "side_Å": 13.15, "film's_density_g/cm³": 6.44}, "site": "cell 2, site 76, an O that was chosen beside its cell's widest void", "charges": [{"charge": "0", "start": {"it_is": "an N₂ molecule", "bonds": ["N–N at 1.094 Å"], "its_anions": [{"atom": "N", "its_metals_(and_how_many_O_each_has)": "none", "Bader_charge_e": -0.01}, {"atom": "N", "its_metals_(and_how_many_O_each_has)": "In at 2.50 Å (4 O)", "Bader_charge_e": -0.08}]}, "search": "26 relaxations at neighbouring places, 37 NEBs and 24 saddles, some of which may be the same", "hops": [{"hop": "N₂ moves to another place", "its_move_Å": 3.77, "saddles_on_the_way": 4, "film's_change": {"furthest_move": "N by 4.22 Å", "move_over_0.5_Å": "2 N, 11 O, 4 In and 1 Ga", "bonds_broken": "10 In–O and 3 Ga–O", "bonds_made": "15 In–O and 3 Ga–O"}, "saddle": {"its_unstable_mode_moves_most": "O", "bonds": ["N–N at 1.096 Å"], "its_anions": [{"atom": "N", "its_metals_(and_how_many_O_each_has)": "In at 2.65 Å (6 O)", "Bader_charge_e": -0.08}, {"atom": "N", "its_metals_(and_how_many_O_each_has)": "none", "Bader_charge_e": -0.02}], "moving_O's_metals": "Ga at 1.80 Å (4 O), Ga at 1.82 Å (4 O)", "atoms_within_3.5_Å_of_the_moving_O_xyz": "O 0.00 0.00 0.00; Ga 0.21 1.23 -1.30; Ga -1.30 -1.25 0.27; O -2.60 -0.29 1.22; O -0.58 -2.42 1.46; In -1.67 1.32 2.02; O 2.15 1.57 1.32; O -0.94 0.83 -2.69; N 2.07 -1.23 1.80; O -0.26 2.95 -0.85; O 1.81 1.25 -2.28; O -2.28 -2.01 -1.08; O -0.38 0.19 3.27; In 2.07 -2.39 -1.07", "imaginary_wavenumber_cm⁻¹": 110}, "end": {"it_is": "an N₂ molecule", "bonds": ["N–N at 1.096 Å"], "its_anions": [{"atom": "N", "its_metals_(and_how_many_O_each_has)": "none", "Bader_charge_e": -0.08}, {"atom": "N", "its_metals_(and_how_many_O_each_has)": "In at 2.65 Å (4 O)", "Bader_charge_e": -0.04}]}, "end_over_the_start_eV": {"r²SCAN": 0.9, "HSE06": 0.88, "DD-PBE0": 0.88, "HISS": 0.9}, "barrier_eV": {"r²SCAN": 2.05, "HSE06": 2.19, "DD-PBE0": 2.21, "HISS": 2.51, "HSE06, relaxed": 2.18}, "barrier's_range_across_methods": {"eV": 0.45, "percent_of_their_mean": 20}, "zero-point_change_eV": -0.03, "other_saddles_that_slow_it": [{"over_r²SCAN's_highest_eV": {"r²SCAN": -0.08, "HSE06": -0.1, "DD-PBE0": -0.11, "HISS": -0.15}, "imaginary_wavenumber_cm⁻¹": 32, "zero-point_change_eV": -0.02, "prefactor_THz": {"100 °C": 2.2, "250 °C": 1.9, "400 °C": 1.8}}, {"over_r²SCAN's_highest_eV": {"r²SCAN": -0.14, "HSE06": -0.21, "DD-PBE0": -0.22, "HISS": -0.31}, "imaginary_wavenumber_cm⁻¹": 44, "zero-point_change_eV": -0.02, "prefactor_THz": {"100 °C": 7.4, "250 °C": 6.6, "400 °C": 6.3}}], "rates": {"100 °C": {"prefactor_THz": 34.0, "log10_of_the_rate_per_second": {"r²SCAN": -14.6, "HSE06": -16.3, "DD-PBE0": -16.6, "HISS": -20.4, "HSE06, relaxed": -16.2}, "range_in_decades": 5.8}, "250 °C": {"prefactor_THz": 30.0, "log10_of_the_rate_per_second": {"r²SCAN": -6.9, "HSE06": -8.1, "DD-PBE0": -8.2, "HISS": -10.9, "HSE06, relaxed": -8.0}, "range_in_decades": 4.0}, "400 °C": {"prefactor_THz": 28.0, "log10_of_the_rate_per_second": {"r²SCAN": -2.7, "HSE06": -3.5, "DD-PBE0": -3.7, "HISS": -5.7, "HSE06, relaxed": -3.5}, "range_in_decades": 3.0}}, "notes": ["At the end, relaxing in HSE06 led to another structure, with a move of 0.8 Å, so that has no value.", "Its rates count the other saddles given too, while the barrier and the prefactor beside them are those of r²SCAN's highest alone. A height over it is from single points at both saddles, as the search left them, with spin tested only at a narrow gap. Relaxed HSE06 takes HSE06's.", "Much of the cell rearranges on the way, so its barrier and prefactor may depend strongly on the cell's size."]}], "barriers_of_the_other_hops_that_were_found,_in_r²SCAN_at_the_lower_cutoff_eV": [2.17, 2.43], "notes": ["While its hops were searched, it settled 0.10 eV under the first search's lowest form, in r²SCAN, and they start from there."]}], "note_on_the_runs": "A run of rough relaxations has up to four, with the time of all and the steps of the longest.", "run_times": ["rough r²SCAN relaxations of a search, in our DFT code, 7 runs (182 atoms): 607 to 2,545 s each on 4 vCPUs (AMD EPYC, AMD EPYC 9755, Intel Xeon).", "rough r²SCAN bands, with their saddles and descents, in our DFT code, 37 runs (182 atoms): 250 to 5,106 s each on 4 vCPUs (AMD EPYC, AMD EPYC 9755, Intel Xeon).", "r²SCAN saddle search and single point, in our DFT code (182 atoms): 339 s on 8 vCPUs (Intel Xeon).", "single points in HSE06, DD-PBE0, HISS, with the search for lower states, in our DFT code, 2 runs (182 atoms): 40 s each on one H100.", "HSE06 saddle search and single point, in our DFT code (182 atoms): 32 s on one H100.", "r²SCAN relaxation and single point, in our DFT code (182 atoms): 409 s on 8 vCPUs (AMD EPYC 9755).", "HSE06 relaxation and single point, in our DFT code (182 atoms): 25 s on one H100.", "the whole cell's rough r²SCAN force constants, by finite differences, in our DFT code, 5 runs (182 atoms): 226 to 248 s each on one H100.", "single points in r²SCAN, HSE06, DD-PBE0, HISS, with the search for lower states, in our DFT code, 4 runs (182 atoms): 42 s each on one H100."]}